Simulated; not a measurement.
{"material": "P4₃2₁2 ZnP₂(001) on P2₁2₁2₁ ZnO₂H₂(101)", "family": "junctions of semiconductors and insulators", "design": {"substrate": "ZnO2H2", "film": "ZnP2", "fit": 1}, "method": "One abrupt interface between two stoichiometric slabs in vacuum, at 0 K, with the film strained to the substrate. Indices are on the axes of each space group's standard setting. Each crystal was relaxed beforehand in r²SCAN+rVV10 in VASP. The learned potential PET-MAD ranked its faces and endings, and with D3 chose the arrangement, and but for magnetic metals and some other magnets set the film's thinning and inner displacements and each slab's far face, which DFT holds as they are. r²SCAN+rVV10 in our DFT code (PAW, 480 eV, dipole correction) relaxed up to 6 Å on each side of the interface, and the same atoms of each slab alone, for up to three pairs of endings. The values are those of the pair with the highest work of separation less the cost of its two cuts, which is the potential's less what the bare slabs gain in DFT. Band edges are those of the unstrained bulk crystals in HSE06, plus any spin–orbit shift from r²SCAN in VASP, lined up by the atoms' potentials in each slab's middle, and followed to the interface along any field there.", "check_against_measurements": {"summary": "The valence offsets were compared with published measurements on 103 pairs, whatever face was measured, and the conduction offsets on 40, many of them derived from measured gaps. They were 0.91 and 0.93 eV off (root mean square). Half of the valence offsets were within 0.38 eV, but 19 missed by over 1 eV, and the worst by 3.9 eV. Sorted afterwards, those with a face that is said to be made neutral by a partly filled plane, or with a warning of a field, did no better than predicting no change, and those with a gap of over 6 eV were about 1.2 eV off. The work and the dipole are unchecked. About a fifth of the library was added after this comparison: most of its magnets, ordered alloys and semimetals, every crystal of over 24 atoms, and those with Pr, Nd or a noble gas.", "properties": {"valence offset": {"bar": "missed, with a mean error in a change of 0.92 eV, against a bar of 0.35 and 1.76 for predicting no change", "least_change_taken_as_resolved": "0.95 eV"}, "conduction offset": {"bar": "missed, with a mean error in a change of 0.70 eV, against a bar of 0.35 and 1.42 for predicting no change", "least_change_taken_as_resolved": "0.95 eV"}}}, "warnings": ["Nothing tests how far the two crystals would react in time, or whether this interface could be grown. Other faces, endings or oxygen contents can give very different values."], "caution": "Some of these results are doubtful; see the notes after them.", "substrate": {"formula": "ZnO2H2", "space_group": "P2_12_12_1", "lattice_lengths_A": [4.765, 5.058, 8.44], "face": "(101)", "cells_in_the_ending": 1, "outer_planes_before_relaxing": "OH, H at 0.7 Å, H at 1.1 Å, ZnO₃H at 1.8 Å (the cut goes through a plane of OH₂, and leaves it partly filled, with OH)", "on_the_relaxed_bare_face": "each element's outermost atom lies at a depth of 0.0 Å for H, 0.8 Å for O and 2.0 Å for Zn", "hse06_gap_eV": 4.92, "r2scan_rvv10_gap_without_spin_orbit_coupling_eV": 3.35, "spin_orbit_coupling_included": true, "bare_ionisation_energy_eV": 7.79, "bare_electron_affinity_eV": 2.86}, "film": {"formula": "ZnP2", "space_group": "P4_32_12", "lattice_lengths_A": [5.037, 5.037, 18.366], "face": "(001)", "cells_in_the_ending": 1, "outer_planes_before_relaxing": "ZnP, P₂ at 1.4 Å, ZnP at 2.7 Å", "on_the_relaxed_bare_face": "each element's outermost atom lies at a depth of 0.0 Å for P and 0.4 Å for Zn", "note": "The lattice lengths are the unstrained crystal's, and the bare levels the strained film's.", "hse06_gap_eV": 2.12, "r2scan_rvv10_gap_without_spin_orbit_coupling_eV": 1.59, "spin_orbit_coupling_included": true, "bare_ionisation_energy_eV": 5.37, "bare_electron_affinity_eV": 3.24}, "fit": "2 cells of ZnP₂(001) on 1 of ZnO₂H₂(101), with [100] along [010], in 49.0 Å² and 148 atoms; the film is strained by +0.4% and −3.8% in the plane and +1.3% along its normal", "values": {"valence_offset_eV": 2.75, "conduction_offset_eV": -0.05, "work_of_separation_J_per_m2": 0.78, "shortest_distance_across_A": 1.96, "interface_dipole_eV": 0.33, "alignment": "between types I and II, as the two conduction edges are nearly level"}, "standard_errors": {}, "definitions": {"valence_offset_eV": "The film's valence edge less the substrate's.", "conduction_offset_eV": "The film's conduction edge less the substrate's.", "work_of_separation_J_per_m2": "The energy to part the interface into two relaxed slabs, with the film still strained.", "shortest_distance_across_A": "The shortest distance between an atom of the substrate and one of the film.", "interface_dipole_eV": "How far joining raises the film's levels against the substrate's, from where a common vacuum level puts them."}, "search": ["the learned potential PET-MAD, with D3's dispersion, relaxed 32 placings, and has a work of separation of 0.82 J/m² for this one", "ZnO₂H₂ ends, before relaxing and in one cell of its face, in OH, H at 0.7 Å, H at 1.1 Å, ZnO₃H at 1.8 Å (the cut goes through a plane of OH₂, and leaves it partly filled, with OH)", "ZnP₂ ends, before relaxing and in one cell of its face, in ZnP, P₂ at 1.4 Å, ZnP at 2.7 Å", "ZnP₂ is chiral, and the search may have laid it in either hand"], "other_endings": [], "bonding": "shortest distance across 1.96 Å (Zn–O, the film's atom first); contacts within 1.17 times their covalent radii and 0.7 Å of both atoms' shortest: Zn–O 4.1 per nm² at 1.96–2.06 Å, P–Zn 2.0 per nm² at 2.44 Å", "structure": {"cell_A": [[5.058, 0.0, 0.0], [0.0, 9.693, 0.0], [0.0, 0.0, 53.76]], "symbols": "H O H H O O Zn H O Zn Zn O H Zn O O H H O H H O H H O O Zn H O Zn Zn O H Zn O O H H O H H O H H O O Zn H O Zn Zn O H Zn O O H H O H H O H H O O Zn H O Zn Zn O H Zn O O H H O H H O H H O O Zn H O Zn Zn O H Zn O O H H O H Zn P P P P Zn Zn P P P P Zn Zn P P P P Zn Zn P P P P Zn Zn P P P P Zn Zn P P P P Zn Zn P P P P Zn Zn P P P P Zn", "substrate_atoms": 100, "positions_from_the_learned_potential_A": [[1.98, 3.23, 7.15], [2.2, 3.79, 7.9], [0.93, 6.08, 8.22], [3.52, 3.27, 8.63], [0.62, 5.95, 9.13], [4.23, 2.95, 9.26], [0.81, 3.9, 9.18], [4.16, 6.85, 9.3], [3.48, 7.53, 9.5], [4.25, 9.03, 10.32], [1.81, 6.94, 10.29], [1.0, 8.72, 10.75], [1.65, 9.45, 10.78], [3.35, 2.59, 10.9], [1.66, 3.54, 10.98], [3.11, 0.61, 11.11], [0.97, 3.17, 11.58], [1.82, 5.03, 11.69], [1.92, 5.98, 11.98], [3.19, 0.45, 12.09], [0.79, 8.55, 12.48], [4.49, 2.95, 12.47], [4.37, 3.88, 12.75], [3.42, 5.79, 12.86], [0.61, 8.35, 13.42], [4.11, 5.45, 13.48], [0.75, 6.39, 13.49], [4.18, 9.2, 13.69], [3.47, 0.2, 13.7], [4.33, 1.92, 14.12], [1.8, 9.42, 14.56], [0.94, 1.46, 14.98], [1.65, 2.15, 14.99], [3.26, 4.92, 15.16], [1.59, 5.89, 15.21], [3.11, 2.97, 15.24], [0.88, 5.55, 15.81], [1.83, 7.41, 15.89], [1.95, 8.35, 16.19], [3.23, 2.74, 16.2], [0.7, 1.26, 16.63], [4.48, 5.34, 16.64], [4.36, 6.28, 16.94], [3.4, 8.14, 17.02], [0.58, 1.03, 17.59], [4.12, 7.8, 17.62], [0.73, 8.77, 17.67], [4.18, 1.85, 17.84], [3.47, 2.54, 17.85], [4.33, 4.26, 18.27], [1.8, 2.07, 18.71], [0.94, 3.8, 19.12], [1.65, 4.49, 19.14], [3.26, 7.26, 19.31], [1.59, 8.24, 19.36], [3.11, 5.31, 19.39], [0.88, 7.89, 19.96], [1.83, 0.06, 20.04], [1.95, 1.0, 20.34], [3.23, 5.08, 20.35], [0.7, 3.6, 20.78], [4.48, 7.68, 20.79], [4.36, 8.62, 21.09], [3.4, 0.79, 21.17], [0.58, 3.37, 21.74], [4.12, 0.45, 21.77], [0.73, 1.42, 21.82], [4.18, 4.19, 21.99], [3.47, 4.88, 22.0], [4.33, 6.61, 22.42], [1.8, 4.42, 22.86], [0.9, 6.11, 23.35], [1.6, 6.8, 23.32], [3.28, 9.58, 23.46], [1.6, 0.86, 23.5], [3.1, 7.63, 23.57], [0.93, 0.45, 24.1], [1.81, 2.41, 24.18], [2.01, 3.34, 24.45], [3.15, 7.38, 24.51], [0.61, 6.23, 25.19], [4.5, 0.15, 25.0], [4.46, 1.11, 25.22], [3.58, 3.09, 25.02], [0.39, 5.87, 26.08], [4.3, 2.75, 25.61], [0.74, 3.95, 25.8], [3.94, 6.58, 26.42], [3.17, 7.2, 26.51], [4.06, 8.94, 26.67], [1.7, 6.37, 27.46], [0.51, 8.4, 27.88], [1.2, 9.08, 27.78], [3.33, 2.58, 27.3], [1.97, 4.01, 27.37], [3.0, 0.67, 27.48], [1.29, 3.85, 28.05], [2.8, 0.6, 28.44], [4.55, 3.68, 28.43], [4.0, 4.46, 28.56], [2.91, 5.5, 46.23], [4.54, 8.74, 46.61], [3.53, 7.44, 45.2], [0.91, 0.06, 45.25], [1.86, 8.26, 43.99], [0.18, 6.62, 43.82], [2.62, 9.1, 41.97], [4.34, 5.87, 41.81], [0.85, 5.01, 40.61], [3.45, 7.43, 40.55], [5.02, 8.29, 39.35], [1.68, 6.68, 39.19], [4.12, 9.04, 37.34], [2.41, 5.83, 37.15], [3.32, 7.36, 35.92], [0.79, 4.94, 35.94], [4.94, 6.48, 34.71], [1.6, 8.08, 34.52], [4.21, 5.72, 32.61], [2.46, 8.76, 32.47], [0.87, 0.02, 31.38], [3.37, 7.3, 31.07], [1.82, 6.33, 29.93], [0.2, 8.08, 29.85], [2.91, 0.66, 46.23], [4.54, 3.89, 46.61], [3.53, 2.6, 45.2], [0.91, 4.91, 45.25], [1.86, 3.41, 43.99], [0.18, 1.77, 43.82], [2.62, 4.25, 41.97], [4.34, 1.02, 41.81], [0.85, 0.16, 40.61], [3.45, 2.59, 40.55], [5.02, 3.45, 39.35], [1.68, 1.83, 39.19], [4.12, 4.19, 37.34], [2.41, 0.98, 37.15], [3.32, 2.51, 35.92], [0.79, 0.1, 35.94], [4.95, 1.62, 34.72], [1.59, 3.27, 34.54], [4.14, 0.69, 32.75], [2.49, 4.09, 32.58], [0.93, 4.91, 31.35], [3.3, 2.41, 31.42], [1.81, 1.55, 30.15], [0.07, 3.08, 30.19]], "relaxed_positions_A": [[1.98, 3.23, 7.15], [2.2, 3.79, 7.9], [0.93, 6.08, 8.22], [3.52, 3.27, 8.63], [0.62, 5.95, 9.13], [4.23, 2.95, 9.26], [0.81, 3.9, 9.18], [4.16, 6.85, 9.3], [3.48, 7.53, 9.5], [4.25, 9.03, 10.32], [1.81, 6.94, 10.29], [1.0, 8.72, 10.75], [1.65, 9.45, 10.78], [3.35, 2.59, 10.9], [1.66, 3.54, 10.98], [3.11, 0.61, 11.11], [0.97, 3.17, 11.58], [1.82, 5.03, 11.69], [1.92, 5.98, 11.98], [3.19, 0.45, 12.09], [0.79, 8.55, 12.48], [4.49, 2.95, 12.47], [4.37, 3.88, 12.75], [3.42, 5.79, 12.86], [0.61, 8.35, 13.42], [4.11, 5.45, 13.48], [0.75, 6.39, 13.49], [4.18, 9.2, 13.69], [3.47, 0.2, 13.7], [4.33, 1.92, 14.12], [1.8, 9.42, 14.56], [0.94, 1.46, 14.98], [1.65, 2.15, 14.99], [3.26, 4.92, 15.16], [1.59, 5.89, 15.21], [3.11, 2.97, 15.24], [0.88, 5.55, 15.81], [1.83, 7.41, 15.89], [1.95, 8.35, 16.19], [3.23, 2.74, 16.2], [0.7, 1.26, 16.63], [4.48, 5.34, 16.64], [4.36, 6.28, 16.94], [3.4, 8.14, 17.02], [0.58, 1.03, 17.59], [4.12, 7.8, 17.62], [0.73, 8.77, 17.67], [4.18, 1.85, 17.84], [3.47, 2.54, 17.85], [4.33, 4.26, 18.27], [1.8, 2.07, 18.71], [0.94, 3.8, 19.12], [1.65, 4.49, 19.14], [3.26, 7.26, 19.31], [1.59, 8.24, 19.36], [3.11, 5.31, 19.39], [0.88, 7.89, 19.96], [1.83, 0.06, 20.04], [1.95, 1.0, 20.34], [3.23, 5.08, 20.35], [0.7, 3.6, 20.78], [4.48, 7.68, 20.79], [4.36, 8.62, 21.09], [3.4, 0.79, 21.17], [0.58, 3.37, 21.74], [4.12, 0.45, 21.77], [0.73, 1.42, 21.82], [4.18, 4.19, 21.99], [3.47, 4.88, 22.0], [4.33, 6.61, 22.42], [1.8, 4.42, 22.86], [0.91, 6.12, 23.32], [1.61, 6.81, 23.31], [3.29, 9.58, 23.47], [1.6, 0.84, 23.49], [3.11, 7.63, 23.57], [0.93, 0.44, 24.09], [1.81, 2.41, 24.18], [2.01, 3.34, 24.45], [3.15, 7.39, 24.52], [0.62, 6.23, 25.19], [4.51, 0.14, 24.99], [4.48, 1.11, 25.22], [3.58, 3.08, 25.03], [0.41, 5.86, 26.08], [4.31, 2.74, 25.6], [0.74, 3.94, 25.82], [3.94, 6.56, 26.38], [3.18, 7.19, 26.46], [4.09, 8.92, 26.67], [1.7, 6.43, 27.47], [0.56, 8.39, 27.84], [1.23, 9.1, 27.75], [3.35, 2.55, 27.31], [1.98, 3.95, 27.36], [3.04, 0.64, 27.48], [1.32, 3.83, 28.06], [2.82, 0.59, 28.44], [4.56, 3.7, 28.39], [4.0, 4.47, 28.52], [2.88, 5.54, 46.24], [4.51, 8.77, 46.62], [3.5, 7.48, 45.21], [0.88, 0.09, 45.26], [1.83, 8.29, 44.01], [0.14, 6.65, 43.83], [2.59, 9.13, 41.98], [4.31, 5.9, 41.82], [0.82, 5.04, 40.63], [3.42, 7.46, 40.56], [4.99, 8.33, 39.36], [1.65, 6.71, 39.2], [4.08, 9.07, 37.35], [2.38, 5.86, 37.16], [3.29, 7.39, 35.93], [0.76, 4.98, 35.95], [4.9, 6.5, 34.72], [1.56, 8.11, 34.53], [4.2, 5.73, 32.62], [2.45, 8.74, 32.45], [0.86, 0.03, 31.37], [3.37, 7.31, 31.03], [1.82, 6.32, 29.9], [0.2, 8.08, 29.84], [2.88, 0.69, 46.24], [4.51, 3.92, 46.62], [3.5, 2.63, 45.21], [0.88, 4.94, 45.26], [1.83, 3.44, 44.01], [0.14, 1.8, 43.83], [2.59, 4.29, 41.98], [4.31, 1.06, 41.82], [0.82, 0.19, 40.63], [3.42, 2.62, 40.56], [4.99, 3.48, 39.36], [1.65, 1.86, 39.2], [4.08, 4.23, 37.35], [2.38, 1.02, 37.16], [3.29, 2.54, 35.93], [0.76, 0.13, 35.95], [4.9, 1.64, 34.72], [1.55, 3.3, 34.54], [4.13, 0.69, 32.74], [2.49, 4.08, 32.57], [0.93, 4.91, 31.34], [3.3, 2.41, 31.4], [1.82, 1.53, 30.11], [0.07, 3.09, 30.17]], "largest_force_eV_per_A": 0.054}, "notes_on_the_results": {"warnings": ["ZnO₂H₂'s bare levels, and so the dipole, are those of its partly filled plane, and may be far from a real surface's. So may the line-up, where the crystals hardly bond.", "The joined cell has rearranged, moving an atom of H in ZnO₂H₂ by 1.3 Å, and another search could end elsewhere."]}, "run_times": ["structure search with the learned potential PET-MAD and D3 (148 atoms): 533 s on 16 vCPUs (AMD EPYC).", "r²SCAN+rVV10 potentials and edges of a bulk crystal in our DFT code, 2 runs (20 to 24 atoms): 7 s each on 16 vCPUs (AMD EPYC).", "HSE06 band edges of a bulk crystal in our DFT code (20 atoms): 19 s on 16 vCPUs (AMD EPYC).", "HSE06 band edges of a bulk crystal in our DFT code (24 atoms): 18 s on 60 vCPUs (AMD EPYC).", "r²SCAN+rVV10 relaxation of a slab in our DFT code, 3 runs (48 to 148 atoms): 46 to 226 s each on 16 vCPUs (AMD EPYC, Intel Xeon).", "r²SCAN+rVV10 single point of a slab in our DFT code, 3 runs (48 to 148 atoms): 15 to 75 s each on 16 vCPUs (AMD EPYC, Intel Xeon)."]}